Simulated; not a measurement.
{"property": "nucleation of a metal on a surface: a small cluster, flat against heaped", "metal": "Ag", "atoms": 3, "substrate": "Ru(0001)", "series": ["Ag clusters on Ru(0001), by the number of atoms", "Clusters of 3 atoms on Ru(0001), by the metal", "Clusters of 3 Ag atoms, by the substrate"], "slab": "The slab was cut from the bulk crystal, and its lowest 32 atoms are held. Its cell has 64 atoms.", "method": "Plane-wave PAW DFT, with a dipole correction, a 3×3 k-mesh and 0.15 eV of Gaussian smearing, from which the energies are extrapolated to none. r²SCAN+rVV10 (cutoff 450 eV) chose the structures. RPBE (420 eV) and PBEsol (420 eV) relaxed those again wherever they give a value, with no wider search. Each of these has its own lattice constant, with r²SCAN+rVV10's c/a. In the DFT code each final energy had a search for lower electronic states with collinear spins, which doesn't try every magnetic order. There is no spin–orbit, zero-point or thermal term, and no vibrations were calculated. The free atom is in each method's lowest state, which needn't be the real atom's.", "search": "The learned potentials PET-MAD-S v1.6.0 and PET-OMat-S v1.0.0 (with D3) relaxed 200 random, grown and altered starts, and any that split or came within 4.3 Å of its periodic image was dropped. r²SCAN+rVV10 at 450 eV on a 2×2 k-mesh shifted off Γ began to relax 13 of their low structures, and went on with 8, of which 3 had the full settings. A potential also chose some of the relaxations' steps, but every structure here ends on DFT's own forces (at most 0.06 eV/Å, or 0.08 in the other relaxed methods).", "definitions": "A cluster is heaped if an atom sits on top of others, or stands over 1.2 Å above one and clearly further from the slab, so an upright one counts. Any other is called flat, and can be tilted, puckered or even three-dimensional. Either may be a saddle. One under which a bond of the slab has parted counts apart, as reacted. Reactions, alloying and defects weren't searched for. But for their difference, the energies are of the lower of flat and heaped, and a positive binding is a gain.", "known_errors": "This method missed our own marks against measurements. In r²SCAN+rVV10, dimers' binding on metals had a median error of 47% (0.09 eV; always guessing the measured median gives 34%), too strong in 6 of 14, with the right sign in 10 of 11 changes over 0.1 eV. Lone atoms' binding, nearly all on metals, had a median error of 26% (0.53 eV; always guessing the measured median gives 15%), too strong in 21 of 26, with the right sign in 48 of 62 changes over 0.1 eV. Whether the flat cluster of six is the lower gave the observed wetting in 50 of 59 pairs, and wrongly said 'wets' in 9 and 'does not wet' in 0, while guessing that metals alone are wetted gets 50. No nitride, silica or passivated face was among these. A search of twice the effort from another seed, on 25 random pairs of this sort, ended over 0.1 eV lower for 8 of 129 structures and as much higher for 1 (by at most 1.2 eV, or 11% of that one's binding against free atoms). It found 6 forms that the first hadn't, and missed 3. With a denser mesh (and a metal one layer thicker) or a wider sheet, the binding per atom of 12 clusters of four against free atoms moved by at most 0.09 eV (2%). Heaped less flat moved by at most 0.11 eV (10% of its mean size), but for one case whose new search missed the lowest heap, by 2.0 eV.", "doubts": ["Some of these results are doubtful; see the notes after them."], "energies_eV": {"heaped less flat, for the whole cluster (positive if flat is lower)": {"r²SCAN+rVV10": 1.46, "RPBE": 0.97, "PBEsol": 1.4}, "binding per atom, against lone adatoms": {"r²SCAN+rVV10": 0.12, "RPBE": 0.03, "PBEsol": 0.12}, "binding of the last atom, against a lone adatom": {"r²SCAN+rVV10": 0.24, "RPBE": 0.06, "PBEsol": 0.24}, "energy per atom over the bulk metal": {"r²SCAN+rVV10": 0.04, "RPBE": -0.16, "PBEsol": 0.01}, "binding per atom, against free atoms": {"r²SCAN+rVV10": 3.13, "RPBE": 2.17, "PBEsol": 3.08}}, "agreement_on_the_sign": {"heaped less flat, for the whole cluster (positive if flat is lower)": "all 3 methods agree", "binding per atom, against lone adatoms": "too close to tell, as a value is within 0.04 eV of zero"}, "changes_of_form": ["Of the heaped structures that r²SCAN+rVV10 followed, 3 became flat. So the one that is given may be barely stable, or a saddle."], "structures_in_r²SCAN+rVV10": {"surface_cell_ang": [[10.79, 0.0], [5.39, 9.34]], "flat": {"shape": "planar", "raised_atoms": 0, "distances_between_neighbours_ang": [2.84, 2.84, 2.84], "each_atom's_nearest_in_the_slab_ang": ["Ru 2.73, Ru 2.78, Ru 2.79", "Ru 2.73, Ru 2.78, Ru 2.79", "Ru 2.73, Ru 2.78, Ru 2.78"], "heights_over_the_clean_slab's_highest_atom_but_H_ang": [2.27, 2.27, 2.27], "largest_move_of_a_slab_atom_but_H_ang": 0.03, "bader_charge_e": 0.03, "atoms'_Hirshfeld_moments_muB": [0.0, 0.0, 0.0], "moment_of_the_cell_muB": 0.0, "work_function_eV": 4.26, "binding_within_the_cluster_lifted_off_and_frozen_eV": 2.66, "binding_of_that_frozen_cluster_to_the_slab_eV": 6.74, "distance_to_its_periodic_image_ang": 7.9, "atoms_from_its_middle_ang": ["Ag 0.00 1.64 0.00", "Ag -1.42 -0.82 0.00", "Ag 1.42 -0.82 0.00"], "nearest_slab_atoms_ang": ["Ru -2.72 -1.57 -2.28", "Ru 0.00 3.14 -2.28", "Ru 2.72 -1.57 -2.28", "Ru -1.37 0.79 -2.27", "Ru 1.37 0.79 -2.27", "Ru 0.00 -1.58 -2.27"]}, "heaped": {"shape": "planar", "raised_atoms": 1, "distances_between_neighbours_ang": [2.66, 2.66, 2.84], "each_atom's_nearest_in_the_slab_ang": ["Ru 2.73, Ru 2.77, Ru 2.79", "Ru 2.73, Ru 2.77, Ru 2.79", "Ru 4.65"], "heights_over_the_clean_slab's_highest_atom_but_H_ang": [2.27, 2.27, 4.4], "largest_move_of_a_slab_atom_but_H_ang": 0.03, "bader_charge_e": 0.01, "atoms'_Hirshfeld_moments_muB": [0.0, 0.0, 0.0], "moment_of_the_cell_muB": 0.0, "work_function_eV": 4.47, "binding_within_the_cluster_lifted_off_and_frozen_eV": 2.87, "binding_of_that_frozen_cluster_to_the_slab_eV": 5.06, "distance_to_its_periodic_image_ang": 7.9, "atoms_from_its_middle_ang": ["Ag -0.91 -1.11 -0.71", "Ag 0.51 1.34 -0.71", "Ag 0.40 -0.23 1.42"], "nearest_slab_atoms_ang": ["Ru -2.23 -1.85 -2.99", "Ru 0.48 2.86 -2.99", "Ru 1.85 0.50 -2.98", "Ru 0.49 -1.85 -2.98", "Ru -0.88 0.51 -2.99"]}}, "lone_adatom": {"binding_against_the_free_atom_eV": {"r²SCAN+rVV10": 3.01, "RPBE": 2.14, "PBEsol": 2.95}, "in_r²SCAN+rVV10": {"each_atom's_nearest_in_the_slab_ang": ["Ru 2.73, Ru 2.73, Ru 2.73"], "heights_over_the_clean_slab's_highest_atom_but_H_ang": [2.23], "largest_move_of_a_slab_atom_but_H_ang": 0.02, "bader_charge_e": 0.04, "atoms'_Hirshfeld_moments_muB": [0.0], "moment_of_the_cell_muB": 0.0, "work_function_eV": 4.66}}, "free_atom's_unpaired_electrons": {"r²SCAN+rVV10": 1.0, "RPBE": 1.0, "PBEsol": 1.0}, "bulk_metal_cohesive_energy_eV": {"r²SCAN+rVV10": 3.17, "RPBE": 2.02, "PBEsol": 3.09}, "clean_slab_in_r²SCAN+rVV10": {"work_function_eV": 5.15}, "other_runs": "Those of the lone adatom, the clean slab and the other references are in this pair's record of two atoms, and each smaller cluster's in its own.", "notes_on_the_results": {"doubts": ["The program questioned the state or energy of the lone adatom in r²SCAN+rVV10 (unconfirmed_nonmagnetic_state), the flat cluster of 2 in r²SCAN+rVV10 (unconfirmed_nonmagnetic_state), the flat cluster in r²SCAN+rVV10 (unconfirmed_nonmagnetic_state) and the heaped cluster in r²SCAN+rVV10 (unconfirmed_nonmagnetic_state)."]}, "run_times": ["search for a cluster's structures on the learned potential PET-MAD-S v1.6.0 (67 atoms): 549 s on 8 vCPUs (AMD EPYC).", "search for a cluster's structures on the learned potential PET-OMat-S v1.0.0 (67 atoms): 167 s on 8 vCPUs (Intel Xeon).", "r²SCAN+rVV10 points of a first look at a cluster (first steps chosen on PET-MAD-S v1.6.0, corrected to them), in the DFT code, 7 runs (67 atoms): 56 to 79 s each on 8 vCPUs (AMD EPYC).", "r²SCAN+rVV10 points of a first look at a cluster (first steps chosen on PET-OMat-S v1.0.0, corrected to them), in the DFT code, 6 runs (67 atoms): 59 to 81 s each on 8 vCPUs (AMD EPYC).", "r²SCAN+rVV10 points that relax a cluster (first steps chosen on PET-OMat-S v1.0.0, corrected to them), in the DFT code, 2 runs (67 atoms): 156 to 161 s each on 8 vCPUs (AMD EPYC).", "r²SCAN+rVV10 points that relax a cluster (first steps chosen on PET-MAD-S v1.6.0, corrected to them), in the DFT code (67 atoms): 214 s on 8 vCPUs (AMD EPYC).", "r²SCAN+rVV10 points that relax a cluster, with the search for lower states (first steps chosen on PET-MAD-S v1.6.0, corrected to them), in the DFT code, 3 runs (67 atoms): 953 to 1,059 s each on 16 vCPUs (AMD EPYC).", "RPBE points that relax a cluster, with the search for lower states (first steps chosen on PET-MAD-S v1.6.0, corrected to them), in the DFT code, 2 runs (67 atoms): 329 to 482 s each on 16 vCPUs (AMD EPYC).", "PBEsol points that relax a cluster, with the search for lower states (first steps chosen on PET-MAD-S v1.6.0, corrected to them), in the DFT code, 2 runs (67 atoms): 300 to 355 s each on 16 vCPUs (AMD EPYC).", "r²SCAN+rVV10 single points of a cluster lifted off its slab, with the search for lower states, in the DFT code, 2 runs (3 atoms): 51 to 113 s each on 8 vCPUs (AMD EPYC)."]}